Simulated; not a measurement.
{"material": "Fm-3m HfO₂(110) on P-4m2 AlInAs₂(100) [zincblende (110)]", "family": "junctions of semiconductors and insulators", "design": {"substrate": "AlInAs2", "film": "HfO2 Fm-3m", "fit": 1}, "method": "One abrupt interface between two stoichiometric slabs in vacuum, at 0 K, with the film strained to the substrate. Indices are on the axes of each space group's standard setting. Each crystal was relaxed beforehand in r²SCAN+rVV10 in VASP. The learned potential PET-MAD ranked its faces and endings, and with D3 chose the arrangement, and but for magnetic metals and some other magnets set the film's thinning and inner displacements and each slab's far face, which DFT holds as they are. r²SCAN+rVV10 in our DFT code (PAW, 480 eV, dipole correction) relaxed up to 6 Å on each side of the interface, and the same atoms of each slab alone, for up to three pairs of endings. The values are those of the pair with the highest work of separation less the cost of its two cuts, which is the potential's less what the bare slabs gain in DFT. Band edges are those of the unstrained bulk crystals in HSE06, plus any spin–orbit shift from r²SCAN in VASP, lined up by the atoms' potentials in each slab's middle, and followed to the interface along any field there.", "check_against_measurements": {"summary": "The valence offsets were compared with published measurements on 103 pairs, whatever face was measured, and the conduction offsets on 40, many of them derived from measured gaps. They were 0.91 and 0.93 eV off (root mean square). Half of the valence offsets were within 0.38 eV, but 19 missed by over 1 eV, and the worst by 3.9 eV. Sorted afterwards, those with a face that is said to be made neutral by a partly filled plane, or with a warning of a field, did no better than predicting no change, and those with a gap of over 6 eV were about 1.2 eV off. The work and the dipole are unchecked. About a fifth of the library was added after this comparison: most of its magnets, ordered alloys and semimetals, every crystal of over 24 atoms, and those with Pr, Nd or a noble gas.", "properties": {"valence offset": {"bar": "missed, with a mean error in a change of 0.92 eV, against a bar of 0.35 and 1.76 for predicting no change", "least_change_taken_as_resolved": "0.95 eV"}, "conduction offset": {"bar": "missed, with a mean error in a change of 0.70 eV, against a bar of 0.35 and 1.42 for predicting no change", "least_change_taken_as_resolved": "0.95 eV"}}}, "known_limit": "Our DFT code often warns that a k-mesh, which is shifted off Γ, lacks the crystal's symmetry. For 107 bulk crystals with that warning, the HSE06 gaps were within 0.1 eV of VASP's. Its effect on the slabs is untested.", "warnings": ["Under this face, AlInAs₂'s ordered cell has planes with unlike shares of In and Al, where a random alloy's are alike. So its bare levels and the values belong to this ordering and ending, and needn't be the alloy's.", "AlInAs₂ is a small ordered cell, which stands for a crystal whose mixed atoms are usually disordered. Its gap and band edges may differ from a random one's by a few tenths of an eV.", "Nothing tests how far the two crystals would react in time, or whether this interface could be grown. Other faces, endings or oxygen contents can give very different values."], "caution": "Some of these results are doubtful; see the notes after them.", "substrate": {"formula": "AlInAs2", "space_group": "P-4m2", "lattice_lengths_A": [4.14, 4.14, 5.898], "face": "(100)", "cells_in_the_ending": 1, "outer_planes_before_relaxing": "AlAs, InAs at 2.1 Å", "on_the_relaxed_bare_face": "each element's outermost atom lies at a depth of 0.0 Å for As, 0.8 Å for Al and 2.2 Å for In", "hse06_gap_eV": 1.4, "r2scan_rvv10_gap_without_spin_orbit_coupling_eV": 1.22, "spin_orbit_coupling_included": true, "bare_ionisation_energy_eV": 5.44, "bare_electron_affinity_eV": 4.05}, "film": {"formula": "HfO2", "space_group": "Fm-3m", "lattice_lengths_A": [5.038, 5.038, 5.038], "face": "(110)", "cells_in_the_ending": 1, "outer_planes_before_relaxing": "HfO₂, HfO₂ at 1.8 Å", "on_the_relaxed_bare_face": "each element's outermost atom lies at a depth of 0.0 Å for O and 0.3 Å for Hf", "note": "The lattice lengths are the unstrained crystal's, and the bare levels the strained film's.", "hse06_gap_eV": 5.43, "r2scan_rvv10_gap_without_spin_orbit_coupling_eV": 4.29, "spin_orbit_coupling_included": true, "bare_ionisation_energy_eV": 6.66, "bare_electron_affinity_eV": 1.23}, "fit": "4 cells of HfO₂(110) on 3 of AlInAs₂(100), with [1-10] along [011], in 73.3 Å² and 204 atoms; the film is strained by +1.4% and +0.6% in the plane and −0.8% along its normal", "values": {"valence_offset_eV": -3.79, "conduction_offset_eV": 0.25, "work_of_separation_J_per_m2": 1.31, "shortest_distance_across_A": 1.71, "interface_dipole_eV": -2.57, "alignment": "straddling (type I), with the lower conduction edge in AlInAs₂ and the higher valence edge in AlInAs₂"}, "standard_errors": {}, "definitions": {"valence_offset_eV": "The film's valence edge less the substrate's.", "conduction_offset_eV": "The film's conduction edge less the substrate's.", "work_of_separation_J_per_m2": "The energy to part the interface into two relaxed slabs, with the film still strained.", "shortest_distance_across_A": "The shortest distance between an atom of the substrate and one of the film.", "interface_dipole_eV": "How far joining raises the film's levels against the substrate's, from where a common vacuum level puts them."}, "search": ["the learned potential PET-MAD, with D3's dispersion, relaxed 32 placings of 2 pairs of endings, and has a work of separation of 1.44 J/m² for this one", "AlInAs₂ ends, before relaxing and in one cell of its face, in AlAs, InAs at 2.1 Å", "HfO₂ ends, before relaxing and in one cell of its face, in HfO₂, HfO₂ at 1.8 Å", "AlInAs₂'s indices are on its ordered cell's axes, and its (100) is the (110) face of its parent zincblende"], "other_endings": ["in the same DFT with AlInAs₂ ending in InAs, AlAs at 2.1 Å, which ranks 0.52 J/m² behind: valence offset −2.93 eV, conduction offset +1.10 eV, dipole −1.60 eV and work of separation 0.79 J/m², with a bare ionisation energy of 5.33 eV for AlInAs₂ and O–In nearest across (its joined cell's furthest atom, of O, moved 2.08 Å; less sure, for a rearranged joined cell and the start of a reaction or of mixing)"], "bonding": "shortest distance across 1.71 Å (O–Al, the film's atom first); contacts within 1.17 times their covalent radii and 0.7 Å of both atoms' shortest: O–Al 4.1 per nm² at 1.71–1.92 Å, Hf–As 4.1 per nm² at 2.66–3.09 Å", "structure": {"cell_A": [[4.14, 5.898, 0.0], [-8.28, 5.898, 0.0], [0.0, 0.0, 57.6]], "symbols": "In As Al As In As Al As In As Al As In As Al As In As Al As In As Al As In As Al As In As Al As In As Al As In As Al As In As Al As In As Al As In As Al As In As Al As In As Al As In As Al As In As Al As In As Al As Hf O O Hf O O Hf O O Hf O O Hf O O Hf O O Hf O O Hf O O Hf O O Hf O O Hf O O Hf O O Hf O O Hf O O Hf O O Hf O O Hf O O Hf O O Hf O O Hf O O Hf O O Hf O O Hf O O Hf O O Hf O O Hf O O Hf O O Hf O O Hf O O Hf O O Hf O O Hf O O Hf O O Hf O O Hf O O Hf O O Hf O O Hf O O Hf O O Hf O O Hf O O Hf O O Hf O O Hf O O", "substrate_atoms": 72, "positions_from_the_learned_potential_A": [[-4.14, 5.46, 7.74], [-2.07, 9.97, 7.08], [-2.07, 8.85, 9.26], [-4.14, 7.5, 9.33], [-4.14, 5.88, 11.42], [-2.07, 10.16, 11.38], [-2.07, 8.85, 13.47], [-4.14, 7.5, 13.47], [-4.14, 5.9, 15.54], [-2.07, 10.2, 15.54], [-2.07, 8.85, 17.61], [-4.14, 7.5, 17.61], [-4.14, 5.9, 19.68], [-2.07, 10.2, 19.68], [-2.07, 8.85, 21.75], [-4.14, 7.5, 21.75], [-4.14, 5.9, 23.82], [-2.07, 10.2, 23.82], [-2.04, 8.89, 25.93], [-4.11, 7.52, 25.87], [-4.01, 6.01, 28.04], [-6.14, 4.45, 27.95], [-1.97, 8.95, 29.94], [-3.99, 7.58, 30.09], [-4.14, 11.36, 7.74], [2.07, 4.08, 7.08], [-6.21, 8.85, 9.26], [0.0, 1.6, 9.33], [-4.14, 11.78, 11.42], [2.07, 4.27, 11.38], [2.07, 2.95, 13.47], [0.0, 1.6, 13.47], [0.0, 0.0, 15.54], [2.07, 4.3, 15.54], [2.07, 2.95, 17.61], [0.0, 1.6, 17.61], [0.0, 0.0, 19.68], [2.07, 4.3, 19.68], [2.07, 2.95, 21.75], [0.0, 1.6, 21.75], [0.0, 0.0, 23.82], [2.07, 4.3, 23.82], [-6.21, 8.79, 25.81], [-0.01, 1.57, 25.9], [4.09, 5.9, 28.05], [2.05, 4.31, 27.73], [-6.13, 8.81, 29.71], [-0.01, 1.69, 30.05], [-0.0, 5.46, 7.74], [-2.07, 4.08, 7.08], [-2.07, 2.95, 9.26], [0.0, 7.5, 9.33], [0.0, 5.88, 11.42], [-2.07, 4.27, 11.38], [-2.07, 2.95, 13.47], [0.0, 7.5, 13.47], [-0.0, 5.9, 15.54], [-2.07, 4.3, 15.54], [-2.07, 2.95, 17.61], [0.0, 7.5, 17.61], [-0.0, 5.9, 19.68], [-2.07, 4.3, 19.68], [-2.07, 2.95, 21.75], [0.0, 7.5, 21.75], [-0.0, 5.9, 23.82], [-2.07, 4.3, 23.82], [-2.1, 2.9, 25.87], [-0.03, 7.45, 25.92], [-0.09, 5.8, 28.03], [-2.15, 4.19, 27.93], [-2.3, 2.87, 30.04], [-0.18, 7.24, 30.16], [-4.34, 4.5, 50.19], [-0.18, 8.18, 50.46], [1.99, 6.62, 50.52], [0.88, 7.42, 48.92], [-1.3, 2.34, 48.68], [-1.26, 6.73, 48.62], [-1.87, 7.18, 46.66], [0.4, 7.76, 46.86], [2.49, 6.27, 46.7], [1.2, 7.19, 45.01], [1.2, 4.98, 45.01], [-2.93, 3.5, 45.01], [-1.9, 7.19, 43.24], [0.16, 7.93, 43.24], [2.24, 6.45, 43.24], [1.2, 7.19, 41.47], [1.2, 4.98, 41.47], [-0.86, 6.45, 41.47], [-1.9, 7.19, 39.71], [0.16, 7.93, 39.71], [2.24, 6.45, 39.71], [1.2, 7.19, 37.94], [1.2, 4.98, 37.94], [-0.86, 6.45, 37.94], [-1.88, 7.16, 36.25], [0.16, 7.86, 36.08], [2.36, 6.39, 36.31], [1.13, 7.31, 34.34], [1.05, 5.25, 34.57], [-1.34, 6.17, 34.05], [-2.04, 7.34, 32.52], [-0.25, 8.15, 33.16], [2.07, 6.64, 32.6], [-0.2, 1.55, 50.19], [-4.32, 11.13, 50.46], [-2.15, 9.57, 50.52], [-3.26, 10.37, 48.92], [-5.44, 5.29, 48.68], [-5.4, 9.68, 48.62], [2.27, 4.23, 46.66], [-3.74, 10.7, 46.86], [-1.65, 9.22, 46.7], [-2.94, 10.14, 45.01], [-2.94, 7.93, 45.01], [-7.07, 6.45, 45.01], [2.24, 4.24, 43.24], [-3.98, 10.88, 43.24], [-1.9, 9.39, 43.24], [-2.94, 10.14, 41.47], [-2.94, 7.93, 41.47], [-5.0, 9.39, 41.47], [2.24, 4.24, 39.71], [-3.98, 10.88, 39.71], [-1.9, 9.39, 39.71], [-2.94, 10.14, 37.94], [-2.94, 7.93, 37.94], [-5.0, 9.39, 37.94], [2.22, 4.28, 36.21], [-3.91, 10.89, 36.0], [-1.85, 9.3, 36.26], [-3.08, 10.29, 34.28], [-2.98, 8.28, 34.11], [-5.32, 9.3, 34.26], [2.09, 4.58, 32.74], [-4.13, 11.06, 32.77], [-1.76, 9.5, 31.7], [-2.27, 7.45, 50.19], [-2.25, 5.23, 50.46], [-0.08, 3.67, 50.52], [-1.19, 4.47, 48.92], [0.77, 5.29, 48.68], [-3.33, 3.78, 48.62], [-3.94, 4.23, 46.66], [-1.67, 4.81, 46.86], [0.42, 3.32, 46.7], [-0.87, 4.24, 45.01], [-0.87, 2.03, 45.01], [-0.86, 6.45, 45.01], [-3.97, 4.24, 43.24], [-1.91, 4.98, 43.24], [0.17, 3.5, 43.24], [-0.87, 4.24, 41.47], [-0.87, 2.03, 41.47], [-2.93, 3.5, 41.47], [-3.97, 4.24, 39.71], [-1.91, 4.98, 39.71], [0.17, 3.5, 39.71], [-0.87, 4.24, 37.94], [-0.87, 2.03, 37.94], [-2.93, 3.5, 37.94], [-4.03, 4.21, 36.16], [-1.81, 4.97, 36.25], [0.26, 3.45, 36.14], [-0.84, 4.22, 34.48], [-1.05, 2.04, 34.52], [-2.91, 3.77, 34.34], [-4.1, 4.23, 32.61], [-2.62, 3.98, 31.37], [0.29, 3.43, 32.88], [1.87, 4.5, 50.19], [-6.39, 8.18, 50.46], [-4.22, 6.62, 50.52], [-5.33, 7.42, 48.92], [-3.37, 8.23, 48.68], [-7.47, 6.73, 48.62], [0.2, 1.28, 46.66], [-5.81, 7.76, 46.86], [-3.72, 6.27, 46.7], [-5.01, 7.19, 45.01], [-5.01, 4.98, 45.01], [-5.0, 9.39, 45.01], [0.17, 1.29, 43.24], [-6.04, 7.93, 43.24], [-3.97, 6.45, 43.24], [-5.01, 7.19, 41.47], [-5.01, 4.98, 41.47], [-7.07, 6.45, 41.47], [0.17, 1.29, 39.71], [-6.04, 7.93, 39.71], [-3.97, 6.45, 39.71], [-5.01, 7.19, 37.94], [-5.01, 4.98, 37.94], [-7.07, 6.45, 37.94], [0.17, 1.32, 36.24], [-5.96, 7.85, 36.22], [-3.87, 6.42, 36.01], [-4.94, 7.18, 34.42], [-5.27, 4.92, 34.4], [-6.98, 6.83, 34.13], [-0.13, 1.37, 32.71], [2.19, 4.11, 30.93], [-3.85, 6.28, 32.87]], "relaxed_positions_A": [[-4.14, 5.46, 7.74], [-2.07, 9.97, 7.08], [-2.07, 8.85, 9.26], [-4.14, 7.5, 9.33], [-4.14, 5.88, 11.42], [-2.07, 10.16, 11.38], [-2.07, 8.85, 13.47], [-4.14, 7.5, 13.47], [-4.14, 5.9, 15.54], [-2.07, 10.2, 15.54], [-2.07, 8.85, 17.61], [-4.14, 7.5, 17.61], [-4.14, 5.9, 19.68], [-2.07, 10.2, 19.68], [-2.07, 8.85, 21.75], [-4.14, 7.5, 21.75], [-4.14, 5.9, 23.82], [-2.07, 10.2, 23.82], [-2.07, 8.89, 25.92], [-4.13, 7.52, 25.9], [-4.05, 6.0, 28.04], [-6.18, 4.45, 27.98], [-2.11, 8.96, 29.98], [-4.08, 7.5, 30.18], [-4.14, 11.36, 7.74], [2.07, 4.08, 7.08], [-6.21, 8.85, 9.26], [0.0, 1.6, 9.33], [-4.14, 11.78, 11.42], [2.07, 4.27, 11.38], [2.07, 2.95, 13.47], [0.0, 1.6, 13.47], [0.0, 0.0, 15.54], [2.07, 4.3, 15.54], [2.07, 2.95, 17.61], [0.0, 1.6, 17.61], [0.0, 0.0, 19.68], [2.07, 4.3, 19.68], [2.07, 2.95, 21.75], [0.0, 1.6, 21.75], [0.0, 0.0, 23.82], [2.07, 4.3, 23.82], [-6.23, 8.81, 25.81], [-0.02, 1.58, 25.91], [4.06, 5.91, 28.02], [2.01, 4.34, 27.75], [-6.15, 8.8, 29.68], [-0.03, 1.7, 30.05], [-0.0, 5.46, 7.74], [-2.07, 4.08, 7.08], [-2.07, 2.95, 9.26], [0.0, 7.5, 9.33], [0.0, 5.88, 11.42], [-2.07, 4.27, 11.38], [-2.07, 2.95, 13.47], [0.0, 7.5, 13.47], [0.0, 5.9, 15.54], [-2.07, 4.3, 15.54], [-2.07, 2.95, 17.61], [0.0, 7.5, 17.61], [0.0, 5.9, 19.68], [-2.07, 4.3, 19.68], [-2.07, 2.95, 21.75], [0.0, 7.5, 21.75], [0.0, 5.9, 23.82], [-2.07, 4.3, 23.82], [-2.12, 2.9, 25.86], [-0.05, 7.45, 25.94], [-0.14, 5.83, 28.04], [-2.18, 4.19, 27.94], [-2.3, 2.88, 30.03], [-0.24, 7.28, 30.22], [-4.28, 4.48, 50.15], [-0.12, 8.16, 50.42], [2.06, 6.6, 50.49], [0.94, 7.4, 48.88], [-1.24, 2.32, 48.65], [-1.2, 6.71, 48.59], [-1.81, 7.16, 46.63], [0.46, 7.74, 46.83], [2.56, 6.25, 46.67], [1.27, 7.17, 44.97], [1.26, 4.96, 44.97], [-2.87, 3.48, 44.97], [-1.84, 7.17, 43.21], [0.23, 7.91, 43.21], [2.31, 6.43, 43.21], [1.27, 7.17, 41.44], [1.26, 4.96, 41.44], [-0.8, 6.43, 41.44], [-1.84, 7.17, 39.67], [0.23, 7.91, 39.67], [2.31, 6.43, 39.67], [1.27, 7.17, 37.91], [1.26, 4.96, 37.91], [-0.8, 6.43, 37.91], [-1.81, 7.16, 36.14], [0.31, 7.8, 36.06], [2.54, 6.28, 36.38], [1.08, 7.31, 34.23], [1.11, 5.26, 34.59], [-1.21, 6.21, 34.09], [-2.02, 7.36, 32.47], [-0.3, 8.24, 33.18], [2.04, 6.66, 32.54], [-0.14, 1.54, 50.15], [-4.26, 11.11, 50.42], [-2.08, 9.55, 50.49], [-3.2, 10.35, 48.88], [-5.38, 5.27, 48.65], [-5.34, 9.66, 48.59], [2.33, 4.21, 46.63], [-3.68, 10.69, 46.83], [-1.58, 9.2, 46.67], [-2.87, 10.12, 44.97], [-2.88, 7.91, 44.97], [-7.01, 6.43, 44.97], [2.3, 4.22, 43.21], [-3.91, 10.86, 43.21], [-1.83, 9.38, 43.21], [-2.87, 10.12, 41.44], [-2.88, 7.91, 41.44], [-4.94, 9.38, 41.44], [2.3, 4.22, 39.67], [-3.91, 10.86, 39.67], [-1.83, 9.38, 39.67], [-2.87, 10.12, 37.91], [-2.88, 7.91, 37.91], [-4.94, 9.38, 37.91], [2.3, 4.25, 36.14], [-3.77, 10.79, 35.95], [-1.68, 9.23, 36.3], [-3.04, 10.25, 34.15], [-2.93, 8.23, 34.23], [-5.27, 9.28, 34.19], [2.09, 4.58, 32.7], [-4.16, 11.11, 32.76], [-1.89, 9.54, 31.8], [-2.21, 7.43, 50.15], [-2.19, 5.21, 50.42], [-0.01, 3.65, 50.49], [-1.13, 4.45, 48.88], [0.83, 5.27, 48.65], [-3.27, 3.76, 48.59], [-3.88, 4.21, 46.63], [-1.61, 4.79, 46.83], [0.49, 3.3, 46.67], [-0.8, 4.22, 44.97], [-0.81, 2.01, 44.97], [-0.8, 6.43, 44.97], [-3.91, 4.22, 43.21], [-1.84, 4.96, 43.21], [0.24, 3.48, 43.21], [-0.8, 4.22, 41.44], [-0.81, 2.01, 41.44], [-2.87, 3.48, 41.44], [-3.91, 4.22, 39.67], [-1.84, 4.96, 39.67], [0.24, 3.48, 39.67], [-0.8, 4.22, 37.91], [-0.81, 2.01, 37.91], [-2.87, 3.48, 37.91], [-3.95, 4.2, 36.11], [-1.74, 4.93, 36.23], [0.34, 3.4, 36.1], [-0.79, 4.2, 34.47], [-1.09, 2.02, 34.54], [-2.88, 3.82, 34.28], [-4.1, 4.27, 32.56], [-2.6, 3.97, 31.4], [0.3, 3.44, 32.89], [1.93, 4.48, 50.15], [-6.33, 8.16, 50.42], [-4.15, 6.6, 50.49], [-5.27, 7.4, 48.88], [-3.31, 8.22, 48.65], [-7.41, 6.71, 48.59], [0.26, 1.26, 46.63], [-5.75, 7.74, 46.83], [-3.65, 6.25, 46.67], [-4.94, 7.17, 44.97], [-4.95, 4.96, 44.97], [-4.94, 9.38, 44.97], [0.23, 1.27, 43.21], [-5.98, 7.91, 43.21], [-3.9, 6.43, 43.21], [-4.94, 7.17, 41.44], [-4.95, 4.96, 41.44], [-7.01, 6.43, 41.44], [0.23, 1.27, 39.67], [-5.98, 7.91, 39.67], [-3.9, 6.43, 39.67], [-4.94, 7.17, 37.91], [-4.95, 4.96, 37.91], [-7.01, 6.43, 37.91], [0.23, 1.28, 36.15], [-5.87, 7.82, 36.2], [-3.8, 6.38, 36.01], [-4.9, 7.16, 34.41], [-5.26, 4.94, 34.41], [-6.97, 6.87, 34.12], [-0.15, 1.38, 32.69], [2.21, 4.08, 30.93], [-3.75, 6.27, 32.93]], "largest_force_eV_per_A": 0.063}, "notes_on_the_results": {"warnings": ["The joined cell has rearranged, moving an atom of O in HfO₂ by 2.7 Å, and another search could end elsewhere.", "The crystals have begun to react or mix, and the values include that. These atoms have lost at least half of their shortest bonds to their own crystal, and are bonded to the other: 2 O of HfO₂ (from Hf to Al)."]}, "run_times": ["structure search with the learned potential PET-MAD and D3 (204 atoms): 660 s on 16 vCPUs (Intel Xeon).", "r²SCAN+rVV10 potentials and edges of a bulk crystal in our DFT code, 2 runs (3 to 4 atoms): 4 to 7 s each on 16 vCPUs (AMD EPYC, Intel Xeon).", "HSE06 band edges of a bulk crystal in our DFT code, 2 runs (3 to 4 atoms): 7 to 8 s each on 16 vCPUs (AMD EPYC, Intel Xeon).", "r²SCAN+rVV10 relaxation of a slab in our DFT code, 5 runs (72 to 204 atoms): 38 to 1,108 s each on 16 vCPUs (AMD EPYC).", "r²SCAN+rVV10 single point of a slab in our DFT code, 5 runs (72 to 204 atoms): 63 to 469 s each on 16 vCPUs (AMD EPYC)."]}